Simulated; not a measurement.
{"material": "I4₁/amd TaBO₄(110) on Fm-3m BaO(100)", "family": "junctions of semiconductors and insulators", "design": {"substrate": "BaO", "film": "TaBO4", "fit": 1}, "method": "One abrupt interface between two stoichiometric slabs in vacuum, at 0 K, with the film strained to the substrate. Indices are on the axes of each space group's standard setting. Each crystal was relaxed beforehand in r²SCAN+rVV10 in VASP. The learned potential PET-MAD ranked its faces and endings, and with D3 chose the arrangement, and but for magnetic metals and some other magnets set the film's thinning and inner displacements and each slab's far face, which DFT holds as they are. r²SCAN+rVV10 in our DFT code (PAW, 480 eV, dipole correction) relaxed up to 6 Å on each side of the interface, and the same atoms of each slab alone, for up to three pairs of endings. The values are those of the pair with the highest work of separation less the cost of its two cuts, which is the potential's less what the bare slabs gain in DFT. Band edges are those of the unstrained bulk crystals in HSE06, plus any spin–orbit shift from r²SCAN in VASP, lined up by the atoms' potentials in each slab's middle, and followed to the interface along any field there.", "check_against_measurements": {"summary": "The valence offsets were compared with published measurements on 103 pairs, whatever face was measured, and the conduction offsets on 40, many of them derived from measured gaps. They were 0.91 and 0.93 eV off (root mean square). Half of the valence offsets were within 0.38 eV, but 19 missed by over 1 eV, and the worst by 3.9 eV. Sorted afterwards, those with a face that is said to be made neutral by a partly filled plane, or with a warning of a field, did no better than predicting no change, and those with a gap of over 6 eV were about 1.2 eV off. The work and the dipole are unchecked. About a fifth of the library was added after this comparison: most of its magnets, ordered alloys and semimetals, every crystal of over 24 atoms, and those with Pr, Nd or a noble gas.", "properties": {"valence offset": {"bar": "missed, with a mean error in a change of 0.92 eV, against a bar of 0.35 and 1.76 for predicting no change", "least_change_taken_as_resolved": "0.95 eV"}, "conduction offset": {"bar": "missed, with a mean error in a change of 0.70 eV, against a bar of 0.35 and 1.42 for predicting no change", "least_change_taken_as_resolved": "0.95 eV"}}}, "known_limit": "Our DFT code often warns that a k-mesh, which is shifted off Γ, lacks the crystal's symmetry. For 107 bulk crystals with that warning, the HSE06 gaps were within 0.1 eV of VASP's. Its effect on the slabs is untested.", "warnings": ["Nothing tests how far the two crystals would react in time, or whether this interface could be grown. Other faces, endings or oxygen contents can give very different values."], "caution": "Some of these results are doubtful; see the notes after them.", "substrate": {"formula": "BaO", "space_group": "Fm-3m", "lattice_lengths_A": [5.516, 5.516, 5.516], "face": "(100)", "cells_in_the_ending": 1, "outer_planes_before_relaxing": "BaO, BaO at 2.8 Å", "on_the_relaxed_bare_face": "each element's outermost atom lies at a depth of 0.0 Å for Ba and 0.1 Å for O", "hse06_gap_eV": 3.23, "r2scan_rvv10_gap_without_spin_orbit_coupling_eV": 2.27, "spin_orbit_coupling_included": true, "bare_ionisation_energy_eV": 4.07, "bare_electron_affinity_eV": 0.84}, "film": {"formula": "TaBO4", "space_group": "I4_1/amd", "lattice_lengths_A": [6.203, 6.203, 5.486], "face": "(110)", "cells_in_the_ending": 1, "outer_planes_before_relaxing": "O₂, TaB at 0.8 Å, O₂ at 1.6 Å, O₂ at 2.2 Å", "on_the_relaxed_bare_face": "each element's outermost atom lies at a depth of 0.0 Å for O, 0.7 Å for B and 1.3 Å for Ta", "note": "The lattice lengths are the unstrained crystal's, and the bare levels the strained film's.", "hse06_gap_eV": 5.29, "r2scan_rvv10_gap_without_spin_orbit_coupling_eV": 4.11, "spin_orbit_coupling_included": true, "bare_ionisation_energy_eV": 9.26, "bare_electron_affinity_eV": 3.97}, "fit": "3 cells of TaBO₄(110) on 5 of BaO(100), with [001] along [001], in 76.1 Å² and 214 atoms; the film is strained by +4.8% and +0.5% in the plane and −2.7% along its normal", "values": {"valence_offset_eV": -3.92, "conduction_offset_eV": -1.86, "work_of_separation_J_per_m2": 0.33, "shortest_distance_across_A": 2.93, "interface_dipole_eV": 1.27, "alignment": "staggered (type II), with the lower conduction edge in TaBO₄ and the higher valence edge in BaO"}, "standard_errors": {}, "definitions": {"valence_offset_eV": "The film's valence edge less the substrate's.", "conduction_offset_eV": "The film's conduction edge less the substrate's.", "work_of_separation_J_per_m2": "The energy to part the interface into two relaxed slabs, with the film still strained.", "shortest_distance_across_A": "The shortest distance between an atom of the substrate and one of the film.", "interface_dipole_eV": "How far joining raises the film's levels against the substrate's, from where a common vacuum level puts them."}, "search": ["the learned potential PET-MAD, with D3's dispersion, relaxed 32 placings, and has a work of separation of 0.52 J/m² for this one", "BaO ends, before relaxing and in one cell of its face, in BaO, BaO at 2.8 Å", "TaBO₄ ends, before relaxing and in one cell of its face, in O₂, TaB at 0.8 Å, O₂ at 1.6 Å, O₂ at 2.2 Å"], "other_endings": [], "bonding": "shortest distance across 2.93 Å (O–Ba, the film's atom first); contacts within 1.17 times their covalent radii and 0.7 Å of both atoms' shortest: O–Ba 7.9 per nm² at 2.93–3.18 Å, B–Ba 1.3 per nm² at 3.38 Å", "structure": {"cell_A": [[3.901, 3.901, 0.0], [-11.702, 7.801, 0.0], [0.0, 0.0, 50.4]], "symbols": "Ba O Ba O Ba O Ba O Ba O Ba O Ba O Ba O Ba O Ba O Ba O Ba O Ba O Ba O Ba O Ba O Ba O Ba O Ba O Ba O Ba O Ba O Ba O Ba O Ba O Ba O Ba O Ba O Ba O Ba O Ba O Ba O Ba O Ba O Ba O O O Ta B O O O O Ta B O O O O Ta B O O O O Ta B O O O O Ta B O O O O Ta B O O O O Ta B O O O O Ta B O O O O Ta B O O O O Ta B O O O O Ta B O O O O Ta B O O O O Ta B O O O O Ta B O O O O Ta B O O O O Ta B O O O O Ta B O O O O Ta B O O O O Ta B O O O O Ta B O O O O Ta B O O O O Ta B O O O O Ta B O O O O Ta B O O", "substrate_atoms": 70, "positions_from_the_learned_potential_A": [[-7.8, 11.7, 7.14], [-5.86, 9.74, 7.28], [-5.85, 9.76, 9.87], [3.89, 3.9, 9.81], [3.9, 3.9, 12.65], [-5.85, 9.75, 12.65], [-5.85, 9.75, 15.41], [3.9, 3.9, 15.41], [3.9, 3.9, 18.17], [-5.85, 9.75, 18.17], [-5.82, 9.75, 20.98], [-11.67, 7.81, 20.9], [-7.8, 7.88, 23.82], [-5.78, 9.85, 23.53], [-3.9, 7.8, 7.14], [-1.96, 5.84, 7.28], [-1.95, 5.85, 9.87], [-3.91, 7.81, 9.81], [-3.9, 7.8, 12.65], [-1.95, 5.85, 12.65], [-1.95, 5.85, 15.41], [-3.9, 7.8, 15.41], [-3.9, 7.8, 18.17], [-1.95, 5.85, 18.17], [-1.98, 5.85, 20.98], [-3.89, 7.81, 20.89], [-3.89, 3.83, 23.8], [-1.99, 5.77, 23.53], [-7.8, 7.8, 7.14], [-5.86, 5.84, 7.28], [-5.85, 5.85, 9.87], [-7.81, 7.81, 9.81], [-7.8, 7.8, 12.65], [-5.85, 5.85, 12.65], [-5.85, 5.85, 15.41], [-7.8, 7.8, 15.41], [-7.8, 7.8, 18.17], [-5.85, 5.85, 18.17], [-5.85, 5.86, 21.0], [-7.77, 7.83, 20.9], [-3.9, 7.8, 23.8], [-5.83, 5.87, 23.55], [-0.0, 3.9, 7.14], [-9.76, 9.74, 7.28], [1.95, 1.95, 9.87], [-0.01, 3.9, 9.81], [-0.0, 3.9, 12.65], [1.95, 1.95, 12.65], [1.95, 1.95, 15.41], [-0.0, 3.9, 15.41], [-0.0, 3.9, 18.17], [1.95, 1.95, 18.17], [-9.72, 9.75, 20.92], [-0.02, 3.91, 20.9], [0.01, 0.04, 23.68], [2.0, 2.02, 23.42], [-3.9, 3.9, 7.14], [-1.96, 1.94, 7.28], [-1.95, 1.95, 9.87], [-3.91, 3.9, 9.81], [-3.9, 3.9, 12.65], [-1.95, 1.95, 12.65], [-1.95, 1.95, 15.41], [-3.9, 3.9, 15.41], [-3.9, 3.9, 18.17], [-1.95, 1.95, 18.17], [-1.97, 1.95, 20.92], [-3.92, 3.89, 20.92], [0.0, 3.87, 23.67], [-1.97, 1.9, 23.42], [-4.46, 4.74, 43.26], [3.17, 4.36, 43.26], [-1.3, 7.15, 42.26], [1.95, 3.91, 42.54], [-3.22, 3.91, 41.65], [1.92, 5.21, 41.66], [-0.56, 5.82, 40.99], [-0.74, 3.29, 41.0], [-2.6, 2.61, 40.25], [-0.64, 4.55, 40.21], [0.6, 4.68, 39.45], [-1.89, 4.43, 39.45], [-1.24, 1.83, 38.89], [-3.95, 3.38, 38.88], [1.96, 3.91, 38.11], [-1.3, 7.16, 38.11], [-0.13, 0.71, 37.32], [-5.07, 4.5, 37.33], [-2.47, 3.86, 36.75], [1.17, 5.26, 36.76], [-0.65, 4.55, 35.97], [-2.6, 2.6, 35.97], [-1.35, 2.74, 35.19], [0.06, 6.37, 35.19], [-4.49, 5.07, 34.62], [3.2, 4.04, 34.62], [-1.29, 7.16, 33.84], [1.95, 3.9, 33.84], [-3.38, 3.96, 33.05], [-1.82, 1.25, 33.06], [-0.52, 5.81, 32.48], [-0.78, 3.31, 32.49], [-2.6, 2.6, 31.7], [-0.65, 4.55, 31.7], [0.6, 4.68, 30.9], [-1.89, 4.43, 30.9], [-1.23, 1.82, 30.33], [-3.96, 3.39, 30.34], [1.95, 3.9, 29.57], [-1.3, 7.17, 29.59], [-0.09, 0.69, 28.79], [-5.1, 4.52, 28.78], [-2.61, 3.9, 28.13], [1.34, 5.22, 28.11], [-0.64, 4.59, 27.57], [-2.57, 2.62, 27.27], [-1.35, 3.1, 26.51], [0.11, 6.08, 26.52], [0.74, 3.44, 43.26], [-7.23, 6.96, 43.26], [0.0, 1.95, 42.26], [-8.45, 6.51, 42.54], [1.98, 2.61, 41.65], [-8.48, 7.81, 41.66], [-10.96, 8.42, 40.99], [-7.24, 9.79, 41.0], [-9.1, 9.11, 40.25], [-7.15, 11.05, 40.21], [-9.8, 7.28, 39.45], [-8.39, 10.93, 39.45], [-7.74, 8.33, 38.89], [1.25, 2.08, 38.88], [-8.45, 6.51, 38.11], [0.0, 1.95, 38.11], [-6.63, 7.21, 37.32], [0.13, 3.2, 37.33], [-8.97, 10.36, 36.75], [-9.23, 7.86, 36.76], [-7.15, 11.05, 35.97], [-9.1, 9.1, 35.97], [-7.85, 9.24, 35.19], [-10.34, 8.97, 35.19], [0.71, 3.77, 34.62], [-7.2, 6.64, 34.62], [0.01, 1.96, 33.84], [-8.45, 6.5, 33.84], [1.82, 2.66, 33.05], [-8.32, 7.76, 33.06], [-10.92, 8.41, 32.48], [-7.28, 9.81, 32.49], [-9.1, 9.1, 31.7], [-7.15, 11.05, 31.7], [-9.8, 7.27, 30.9], [-8.39, 10.93, 30.9], [-7.73, 8.32, 30.34], [1.25, 2.08, 30.33], [-8.45, 6.5, 29.58], [0.0, 1.95, 29.59], [-6.59, 7.19, 28.78], [0.1, 3.22, 28.79], [2.56, 2.59, 28.1], [-9.09, 7.82, 28.14], [-7.16, 11.02, 27.57], [-9.12, 9.08, 27.27], [-7.9, 9.52, 26.52], [-10.34, 8.59, 26.51], [-5.76, 9.95, 43.26], [-2.03, 5.66, 43.26], [-6.5, 8.45, 42.26], [-3.25, 5.21, 42.54], [-4.52, 9.11, 41.65], [-3.28, 6.51, 41.66], [-5.76, 7.12, 40.99], [-5.94, 4.59, 41.0], [-3.9, 7.81, 40.25], [-5.85, 5.85, 40.21], [-4.6, 5.98, 39.45], [-7.09, 5.73, 39.45], [-2.54, 7.03, 38.89], [-5.25, 8.58, 38.88], [-3.24, 5.21, 38.11], [-6.5, 8.46, 38.11], [-1.43, 5.91, 37.32], [-6.37, 9.71, 37.33], [-7.67, 5.16, 36.75], [-4.03, 6.56, 36.76], [-5.85, 5.85, 35.97], [-3.9, 7.8, 35.97], [-2.65, 7.94, 35.19], [-5.14, 7.67, 35.19], [-5.79, 10.27, 34.62], [-2.0, 5.34, 34.62], [-6.5, 8.46, 33.84], [-3.25, 5.2, 33.84], [-4.68, 9.16, 33.05], [-3.12, 6.46, 33.06], [-5.72, 7.11, 32.48], [-5.98, 4.61, 32.49], [-3.9, 7.8, 31.7], [-5.85, 5.85, 31.7], [-4.6, 5.97, 30.9], [-7.09, 5.73, 30.9], [-2.54, 7.03, 30.34], [-5.25, 8.57, 30.33], [-3.25, 5.2, 29.58], [-6.49, 8.44, 29.59], [-1.4, 5.91, 28.79], [-6.4, 9.69, 28.79], [-3.91, 9.1, 28.13], [-3.88, 6.51, 28.14], [-5.85, 5.85, 27.54], [-3.9, 7.8, 27.31], [-2.69, 8.23, 26.54], [-5.11, 7.37, 26.54]], "relaxed_positions_A": [[-7.8, 11.7, 7.14], [-5.86, 9.74, 7.28], [-5.85, 9.76, 9.87], [3.89, 3.9, 9.81], [3.9, 3.9, 12.65], [-5.85, 9.75, 12.65], [-5.85, 9.75, 15.41], [3.9, 3.9, 15.41], [3.9, 3.9, 18.17], [-5.85, 9.75, 18.17], [-5.81, 9.75, 21.0], [-11.67, 7.82, 20.99], [-7.81, 7.91, 23.82], [-5.79, 9.86, 23.59], [-3.9, 7.8, 7.14], [-1.96, 5.84, 7.28], [-1.95, 5.85, 9.87], [-3.91, 7.81, 9.81], [-3.9, 7.8, 12.65], [-1.95, 5.85, 12.65], [-1.95, 5.85, 15.41], [-3.9, 7.8, 15.41], [-3.9, 7.8, 18.17], [-1.95, 5.85, 18.17], [-1.99, 5.85, 21.0], [-3.9, 7.8, 21.02], [-3.89, 3.8, 23.82], [-2.0, 5.74, 23.59], [-7.8, 7.8, 7.14], [-5.86, 5.84, 7.28], [-5.85, 5.85, 9.87], [-7.81, 7.81, 9.81], [-7.8, 7.8, 12.65], [-5.85, 5.85, 12.65], [-5.85, 5.85, 15.41], [-7.8, 7.8, 15.41], [-7.8, 7.8, 18.17], [-5.85, 5.85, 18.17], [-5.85, 5.85, 21.05], [-7.76, 7.82, 21.05], [-3.9, 7.8, 23.82], [-5.85, 5.85, 23.71], [-0.0, 3.9, 7.14], [-9.76, 9.74, 7.28], [1.95, 1.95, 9.87], [-0.01, 3.9, 9.81], [0.0, 3.9, 12.65], [1.95, 1.95, 12.65], [1.95, 1.95, 15.41], [0.0, 3.9, 15.41], [0.0, 3.9, 18.17], [1.95, 1.95, 18.17], [-9.72, 9.75, 20.92], [-0.03, 3.89, 20.99], [0.0, 0.05, 23.65], [1.99, 2.02, 23.44], [-3.9, 3.9, 7.14], [-1.96, 1.94, 7.28], [-1.95, 1.95, 9.87], [-3.91, 3.9, 9.81], [-3.9, 3.9, 12.65], [-1.95, 1.95, 12.65], [-1.95, 1.95, 15.41], [-3.9, 3.9, 15.41], [-3.9, 3.9, 18.17], [-1.95, 1.95, 18.17], [-1.98, 1.96, 20.92], [-3.94, 3.88, 21.05], [0.0, 3.85, 23.65], [-1.98, 1.88, 23.44], [-4.46, 4.74, 43.14], [3.17, 4.35, 43.13], [-1.3, 7.15, 42.14], [1.95, 3.9, 42.42], [-3.22, 3.91, 41.53], [1.92, 5.21, 41.54], [-0.56, 5.82, 40.87], [-0.74, 3.29, 40.88], [-2.6, 2.6, 40.13], [-0.64, 4.55, 40.09], [0.6, 4.68, 39.33], [-1.89, 4.43, 39.33], [-1.24, 1.83, 38.76], [-3.95, 3.38, 38.76], [1.96, 3.9, 37.98], [-1.3, 7.15, 37.99], [-0.13, 0.71, 37.2], [-5.07, 4.5, 37.2], [-2.47, 3.85, 36.63], [1.17, 5.26, 36.63], [-0.65, 4.55, 35.85], [-2.6, 2.6, 35.85], [-1.35, 2.74, 35.07], [0.06, 6.37, 35.06], [-4.49, 5.07, 34.5], [3.2, 4.03, 34.5], [-1.29, 7.15, 33.72], [1.95, 3.9, 33.72], [-3.38, 3.96, 32.93], [-1.82, 1.25, 32.94], [-0.52, 5.8, 32.36], [-0.78, 3.31, 32.37], [-2.6, 2.6, 31.58], [-0.64, 4.55, 31.58], [0.6, 4.68, 30.8], [-1.89, 4.43, 30.79], [-1.24, 1.83, 30.22], [-3.96, 3.38, 30.22], [1.96, 3.9, 29.44], [-1.3, 7.17, 29.47], [-0.1, 0.68, 28.68], [-5.1, 4.52, 28.67], [-2.6, 3.91, 28.02], [1.33, 5.21, 28.01], [-0.64, 4.59, 27.43], [-2.57, 2.62, 27.15], [-1.34, 3.07, 26.43], [0.11, 6.11, 26.42], [0.74, 3.44, 43.14], [-7.23, 6.95, 43.13], [0.0, 1.95, 42.14], [-8.45, 6.5, 42.42], [1.98, 2.61, 41.53], [-8.48, 7.81, 41.54], [-10.96, 8.42, 40.87], [-7.24, 9.79, 40.88], [-9.1, 9.1, 40.13], [-7.15, 11.05, 40.09], [-9.8, 7.28, 39.33], [-8.39, 10.93, 39.33], [-7.74, 8.33, 38.76], [1.25, 2.08, 38.76], [-8.45, 6.5, 37.98], [0.0, 1.95, 37.99], [-6.63, 7.21, 37.2], [0.13, 3.2, 37.2], [-8.97, 10.35, 36.63], [-9.23, 7.86, 36.63], [-7.15, 11.05, 35.85], [-9.1, 9.1, 35.85], [-7.85, 9.24, 35.07], [-10.34, 8.97, 35.06], [0.71, 3.77, 34.5], [-7.2, 6.64, 34.5], [0.01, 1.95, 33.72], [-8.45, 6.5, 33.72], [1.82, 2.66, 32.93], [-8.32, 7.75, 32.94], [-10.92, 8.4, 32.36], [-7.28, 9.81, 32.37], [-9.1, 9.1, 31.58], [-7.15, 11.05, 31.58], [-9.8, 7.28, 30.8], [-8.4, 10.92, 30.79], [-7.74, 8.32, 30.22], [1.25, 2.08, 30.22], [-8.44, 6.5, 29.45], [0.0, 1.95, 29.47], [-6.6, 7.19, 28.67], [0.11, 3.22, 28.68], [2.58, 2.6, 28.0], [-9.1, 7.8, 28.02], [-7.15, 11.02, 27.43], [-9.12, 9.09, 27.15], [-7.9, 9.5, 26.42], [-10.35, 8.64, 26.42], [-5.76, 9.94, 43.14], [-2.03, 5.65, 43.13], [-6.5, 8.45, 42.14], [-3.25, 5.2, 42.42], [-4.52, 9.11, 41.53], [-3.28, 6.51, 41.54], [-5.76, 7.12, 40.87], [-5.94, 4.59, 40.88], [-3.9, 7.8, 40.13], [-5.85, 5.85, 40.09], [-4.6, 5.98, 39.33], [-7.09, 5.73, 39.33], [-2.54, 7.03, 38.76], [-5.25, 8.58, 38.76], [-3.24, 5.2, 37.98], [-6.5, 8.45, 37.99], [-1.43, 5.91, 37.2], [-6.37, 9.7, 37.2], [-7.67, 5.15, 36.63], [-4.03, 6.56, 36.63], [-5.85, 5.85, 35.85], [-3.9, 7.8, 35.85], [-2.65, 7.94, 35.07], [-5.14, 7.67, 35.06], [-5.79, 10.27, 34.5], [-2.0, 5.33, 34.5], [-6.5, 8.45, 33.72], [-3.25, 5.2, 33.72], [-4.68, 9.16, 32.93], [-3.12, 6.45, 32.94], [-5.72, 7.1, 32.36], [-5.98, 4.61, 32.37], [-3.9, 7.8, 31.58], [-5.85, 5.85, 31.58], [-4.6, 5.97, 30.8], [-7.09, 5.73, 30.8], [-2.55, 7.03, 30.22], [-5.24, 8.57, 30.22], [-3.25, 5.2, 29.45], [-6.49, 8.44, 29.47], [-1.41, 5.91, 28.68], [-6.39, 9.7, 28.68], [-3.88, 9.11, 28.03], [-3.91, 6.49, 28.03], [-5.85, 5.85, 27.38], [-3.9, 7.8, 27.2], [-2.67, 8.17, 26.46], [-5.12, 7.43, 26.46]], "largest_force_eV_per_A": 0.047}, "notes_on_the_results": {"warnings": ["The joined cell has next to no gap in r²SCAN, so the offsets depend on how the states there are filled."]}, "run_times": ["structure search with the learned potential PET-MAD and D3 (214 atoms): 648 s on 16 vCPUs (AMD EPYC).", "r²SCAN+rVV10 potentials and edges of a bulk crystal in our DFT code, 2 runs (2 to 12 atoms): 4 to 7 s each on 16 vCPUs (AMD EPYC).", "HSE06 band edges of a bulk crystal in our DFT code, 2 runs (2 to 12 atoms): 5 to 8 s each on 16 vCPUs (AMD EPYC).", "r²SCAN+rVV10 relaxation of a slab in our DFT code, 3 runs (70 to 214 atoms): 69 to 1,074 s each on 16 vCPUs (AMD EPYC, Intel Xeon).", "r²SCAN+rVV10 single point of a slab in our DFT code, 3 runs (70 to 214 atoms): 27 to 261 s each on 16 vCPUs (AMD EPYC, Intel Xeon)."]}